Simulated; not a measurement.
{"material": "Fm-3m LaAs(100) on R-3 In₆WO₁₂(11-20)", "family": "junctions of semiconductors and insulators", "design": {"substrate": "In6WO12", "film": "LaAs", "fit": 1}, "method": "Our DFT code. r²SCAN+rVV10 with PAW at 480 eV and a dipole correction, on two stoichiometric slabs that meet at one interface, in vacuum. A metal's slab is about 12 Å thick, and another's about 18 to 22 Å, or less in the densest crystals. The learned potential PET-MAD, with D3, thins the strained film, relaxes each slab's far face, and searches the placings of a few stored endings. It moves a magnetic metal, and some other magnets, only as a whole, and those thin as a usual metal does. For up to three pairs of endings, DFT then relaxes up to 6 Å on each side of the interface, with the rest of the film rigid, and the same atoms of each slab alone. The values are those of the pair with the highest work of separation less the cost of its two cuts, which is the potential's less what the bare slabs gain in DFT. Band edges are the unstrained bulk crystals' in HSE06, plus spin–orbit shifts from r²SCAN in VASP where an element is as heavy as Cu (in a magnet, only with Se, Br, Te or I). They are lined up by the atoms' potentials in each slab's middle, and followed to the interface along any field there. Where a metal's carriers enter r²SCAN's own bands, they are read just behind the relaxed atoms. The crystals were relaxed once beforehand in VASP's r²SCAN+rVV10, and PET-MAD ranked their faces.", "check_against_measurements": {"summary": "The valence offsets were compared with published measurements on 103 pairs, whatever face was measured, and the conduction offsets on 40, many of them derived from measured gaps. They were 0.91 and 0.93 eV off (root mean square). Half of the valence offsets were within 0.38 eV, but 19 missed by over 1 eV, and the worst by 3.9 eV. Sorted afterwards, those with a face that is said to be made neutral by a partly filled plane, or with a warning of a field, did no better than predicting no change, and those with a gap of over 6 eV were about 1.2 eV off. The work and the dipole are unchecked. About a fifth of the library was added after this comparison: most of its magnets, ordered alloys and semimetals, every crystal of over 24 atoms, and those with Pr, Nd or a noble gas.", "properties": {"valence offset": {"bar": "missed, with a mean error in a change of 0.92 eV, against a bar of 0.35 and 1.76 for predicting no change", "least_change_taken_as_resolved": "0.95 eV"}, "conduction offset": {"bar": "missed, with a mean error in a change of 0.70 eV, against a bar of 0.35 and 1.42 for predicting no change", "least_change_taken_as_resolved": "0.95 eV"}}}, "known_limit": "Our DFT code often warns that a k-mesh, which is shifted off Γ, lacks the crystal's symmetry. For 107 bulk crystals with that warning, the HSE06 gaps were within 0.1 eV of VASP's. Its effect on the slabs is untested.", "no_result": "LaAs has no gap in HSE06 with spin–orbit coupling.", "run_times": ["r²SCAN+rVV10 potentials and edges of a bulk crystal in our DFT code, 2 runs (2 to 19 atoms): 5 to 9 s each on 16 vCPUs (AMD EPYC, Intel Xeon).", "HSE06 band edges of a bulk crystal in our DFT code (19 atoms): 12 s on 60 vCPUs (AMD EPYC).", "HSE06 band edges of a bulk crystal in our DFT code (2 atoms): 5 s on 16 vCPUs (AMD EPYC).", "structure search with the learned potential PET-MAD and D3 (232 atoms): 551 s on 16 vCPUs (AMD EPYC)."]}